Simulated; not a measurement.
{"material": "Pm-3m Ti₃AlN(110) on P4mm PbTiO₃(100)", "family": "metals on semiconductors and insulators", "design": {"substrate": "PbTiO3", "film": "Ti3AlN", "fit": 1}, "method": "One abrupt interface between two stoichiometric slabs in vacuum, at 0 K, with the film strained to the substrate. Indices are on the axes of each space group's standard setting. Each crystal was relaxed beforehand in r²SCAN+rVV10 in VASP. The learned potential PET-MAD ranked its faces and endings, and with D3 chose the arrangement, and but for magnetic metals and some other magnets set the film's thinning and inner displacements and each slab's far face, which DFT holds as they are. r²SCAN+rVV10 in our DFT code (PAW, 480 eV, dipole correction) relaxed up to 6 Å on each side of the interface, and the same atoms of each slab alone, for up to three pairs of endings. The values are those of the pair with the highest work of separation less the cost of its two cuts, which is the potential's less what the bare slabs gain in DFT. Band edges are those of the unstrained bulk crystals in HSE06, plus any spin–orbit shift from r²SCAN in VASP, lined up by the atoms' potentials in each slab's middle, and followed to the interface along any field there.", "check_against_measurements": {"summary": "The barriers were compared with published measurements on 249 pairs, whatever face was measured and with a pair's two barriers related by its measured gap, and were 0.45 eV off for electrons and 0.53 for holes (root mean square), with the largest misses on wide gaps. Their differences between two substrates under one metal beat predicting none, though for electrons only narrowly without the gaps of over 5 eV, but those between two metals on one substrate didn't: they were 0.44 eV off against 0.38, though 70% of those measured at 0.2 eV or more had the right sign. The works were compared with those of 62 pairs, mostly from liquid drops on ceramics or glass and then raised by 28% (the median by which the solid metals' calculated surface energies exceed their liquids' measured surface tensions), and were 0.76 J/m² too high on average, most of all on nitrides, SiC and diamond, and their differences were worse than predicting none (1.04 against 0.54 J/m²). The dipole is unchecked. Where two metals' barriers were calculated to differ by 0.65 eV or more, the measured difference was typically a third of that, so a ranking of metals is the calculation's, and may not hold in real contacts. The 25 electron barriers that were calculated at 0.6 eV or less, with 1.5 eV or more for holes, were 0.5 eV too low on average. About a fifth of the library was added after this comparison: most of its magnets, ordered alloys and semimetals, every crystal of over 24 atoms, and those with Pr, Nd or a noble gas. Eleven electron barriers with those metals, seven of them Cr's, were then 0.77 eV off, or 0.43 without Cr on BN, which was 2.2 eV too low. Three more were stopped unfinished.", "properties": {"electron barrier": {"bar": "missed, with an error in a change of substrate of 0.63 eV, against a bar of 0.40 and 1.31 for predicting no change", "least_change_taken_as_resolved": "0.65 eV"}, "hole barrier": {"bar": "missed, with an error in a change of substrate of 0.80 eV, against a bar of 0.40 and 1.71 for predicting no change", "least_change_taken_as_resolved": "0.8 eV"}}, "failed": {"a barrier's change between two metals on one substrate": "an error of 0.44 eV, against a bar of 0.40 and 0.38 for predicting no change", "work of separation": "an error in a change of 1.04 J/m², against a bar of 0.45 and 0.54 for predicting no change"}}, "known_limit": "Against measurements of liquid metals on crystals with a gap, this method's works of separation did worse than predicting no change. They are those of ideal, clean faces, and can be many times the measured ones, above all on diamond, SiC and nitrides.", "warnings": ["Nothing tests how far the two crystals would react in time, or whether this interface could be grown. Other faces, endings or oxygen contents can give very different values."], "caution": "Some of these results are doubtful; see the notes after them.", "substrate": {"formula": "PbTiO3", "space_group": "P4mm", "lattice_lengths_A": [3.895, 3.895, 4.133], "face": "(100)", "cells_in_the_ending": 1, "outer_planes_before_relaxing": "TiO₂, PbO at 1.9 Å", "on_the_relaxed_bare_face": "each element's outermost atom lies at a depth of 0.0 Å for O, 0.2 Å for Ti and 1.8 Å for Pb", "hse06_gap_eV": 2.86, "r2scan_rvv10_gap_without_spin_orbit_coupling_eV": 2.0, "spin_orbit_coupling_included": true, "bare_ionisation_energy_eV": 6.12, "bare_electron_affinity_eV": 3.27}, "film": {"formula": "Ti3AlN", "space_group": "Pm-3m", "lattice_lengths_A": [4.11, 4.11, 4.11], "face": "(110)", "cells_in_the_ending": 1, "outer_planes_before_relaxing": "Ti₂, TiAlN at 1.5 Å, Ti₂ at 2.9 Å", "on_the_relaxed_bare_face": "each element's outermost atom lies at a depth of 0.0 Å for Ti, 1.3 Å for Al and 1.3 Å for N", "note": "The lattice lengths are the unstrained crystal's, and the bare levels the strained film's.", "bare_work_function_eV": 3.46}, "fit": "2 cells of Ti₃AlN(110) on 3 of PbTiO₃(100), with [001] along [001], in 48.3 Å² and 115 atoms; the film is strained by +0.6% and +0.5% in the plane and −0.4% along its normal", "values": {"electron_barrier_eV": 0.29, "hole_barrier_eV": 2.57, "work_of_separation_J_per_m2": 3.49, "shortest_distance_across_A": 1.98, "interface_dipole_eV": -0.1}, "standard_errors": {"electron_barrier_eV": 0.2, "hole_barrier_eV": 0.2, "interface_dipole_eV": 0.2}, "definitions": {"electron_barrier_eV": "The substrate's conduction edge less the Fermi level.", "hole_barrier_eV": "The Fermi level less the substrate's valence edge.", "work_of_separation_J_per_m2": "The energy to part the interface into two relaxed slabs, with the film still strained.", "shortest_distance_across_A": "The shortest distance between an atom of the substrate and one of the film.", "interface_dipole_eV": "How far joining raises the film's levels against the substrate's, from where a common vacuum level puts them.", "standard_errors": "Rough allowances for tied endings, a field in a slab, charge in r²SCAN's bands or a semimetal's gap on the k-mesh. They aren't statistical, and leave out the method's own error."}, "search": ["the learned potential PET-MAD, with D3's dispersion, relaxed 48 placings of 6 pairs of endings, and has a work of separation of 3.68 J/m² for this one", "PbTiO₃ ends, before relaxing and in one cell of its face, in TiO₂, PbO at 1.9 Å", "Ti₃AlN ends, before relaxing and in one cell of its face, in Ti₂, TiAlN at 1.5 Å, Ti₂ at 2.9 Å"], "other_endings": ["in the same DFT with PbTiO₃ ending in PbO, TiO₂ at 1.9 Å, which ranks 0.51 J/m² behind: electron barrier 0.39 eV, hole barrier 2.47 eV, dipole +0.80 eV and work of separation 2.98 J/m², with a bare ionisation energy of 5.13 eV for PbTiO₃ and Ti–O nearest across (its joined cell's furthest atom, of O, moved 1.21 Å; less sure, for charge in r²SCAN's own bands, a rearranged joined cell and the start of a reaction or of mixing)", "in the same DFT with Ti₃AlN ending in Ti, TiAlN at 1.5 Å, Ti₂ at 2.9 Å (the cut goes through a plane of Ti₂, and leaves it partly filled, with Ti), which ranks 0.86 J/m² behind: electron barrier 0.24 eV, hole barrier 2.62 eV, dipole −0.53 eV and work of separation 2.56 J/m², with a bare work function of 2.98 eV for Ti₃AlN and Ti–O nearest across (its joined cell's furthest atom, of O, moved 0.81 Å; less sure, for charge in r²SCAN's own bands)"], "bonding": "shortest distance across 1.98 Å (Ti–O, the film's atom first); contacts within 1.17 times their covalent radii and 0.7 Å of both atoms' shortest: Ti–O 20.7 per nm² at 1.98–2.41 Å, Ti–Ti 6.2 per nm² at 2.58–3.28 Å, Al–Ti 2.1 per nm² at 3.04 Å", "structure": {"cell_A": [[0.0, 4.133, 0.0], [-11.686, 0.0, 0.0], [0.0, 0.0, 43.2]], "symbols": "Pb O Ti O O Pb O Ti O O Pb O Ti O O Pb O Ti O O Pb O Ti O O Pb O Ti O O Pb O Ti O O Pb O Ti O O Pb O Ti O O Pb O Ti O O Pb O Ti O O Pb O Ti O O Pb O Ti O O Pb O Ti O O Pb O Ti O O Ti Al N Ti Ti Ti Al N Ti Ti Ti Al N Ti Ti Ti Al N Ti Ti Ti Al N Ti Ti Ti Al N Ti Ti Ti Al N Ti Ti Ti Al N Ti Ti", "substrate_atoms": 75, "positions_from_the_learned_potential_A": [[-7.78, 3.96, 6.93], [-5.85, 2.58, 6.92], [-5.84, 2.21, 8.77], [-5.85, 0.44, 8.78], [-7.79, 2.58, 8.8], [-7.78, 4.12, 10.79], [-5.85, 2.56, 10.77], [-5.84, 2.23, 12.7], [-5.84, 0.44, 12.7], [-7.79, 2.54, 12.7], [-7.79, 0.02, 14.65], [-5.84, 2.54, 14.65], [-5.84, 2.23, 16.6], [-5.84, 0.44, 16.6], [-7.79, 2.54, 16.6], [-7.79, 0.02, 18.55], [-5.84, 2.54, 18.55], [-5.87, 2.24, 20.47], [-5.83, 0.43, 20.48], [-7.81, 2.55, 20.52], [-7.82, 0.05, 22.31], [-5.85, 2.52, 22.38], [-5.87, 2.2, 24.36], [-5.8, 0.36, 24.6], [-7.69, 2.73, 24.28], [-3.89, 3.96, 6.93], [-1.95, 2.58, 6.92], [-1.94, 2.21, 8.77], [-1.95, 0.44, 8.78], [-3.9, 2.58, 8.8], [-3.89, 4.12, 10.79], [-1.95, 2.56, 10.77], [-1.95, 2.23, 12.7], [-1.95, 0.44, 12.7], [-3.9, 2.54, 12.7], [-3.9, 0.02, 14.65], [-1.95, 2.54, 14.65], [-1.95, 2.23, 16.6], [-1.95, 0.44, 16.6], [-3.9, 2.54, 16.6], [-3.9, 0.02, 18.55], [-1.95, 2.54, 18.55], [-1.91, 2.24, 20.49], [-1.95, 0.45, 20.53], [-3.87, 2.54, 20.54], [-3.98, 0.07, 22.23], [-1.78, 2.53, 22.49], [-2.25, 2.25, 24.36], [-2.27, 0.36, 24.5], [-4.02, 2.65, 24.26], [-11.68, 3.96, 6.93], [-9.74, 2.58, 6.92], [-9.73, 2.21, 8.77], [-9.74, 0.44, 8.78], [-0.0, 2.58, 8.8], [-11.68, 4.12, 10.79], [-9.74, 2.56, 10.77], [-9.74, 2.23, 12.7], [-9.74, 0.44, 12.7], [0.0, 2.54, 12.7], [0.0, 0.02, 14.65], [-9.74, 2.54, 14.65], [-9.74, 2.23, 16.6], [-9.74, 0.44, 16.6], [0.0, 2.54, 16.6], [0.0, 0.02, 18.55], [-9.74, 2.54, 18.55], [-9.77, 2.25, 20.5], [-9.75, 0.46, 20.54], [-11.68, 2.57, 20.49], [-11.68, 0.02, 22.48], [-9.82, 2.59, 22.51], [-9.59, 2.39, 24.51], [-9.25, 0.54, 24.7], [-11.43, 3.26, 24.92], [-5.63, 2.12, 36.28], [-8.55, 2.12, 36.07], [-5.63, 0.06, 36.12], [-7.14, 0.05, 34.85], [-4.11, 0.05, 34.85], [-8.54, 2.12, 33.26], [-5.62, 2.12, 33.33], [-8.54, 0.05, 33.33], [-4.15, 0.05, 31.87], [-7.08, 0.05, 31.88], [-5.6, 2.12, 30.39], [-8.5, 2.13, 30.45], [-5.61, 0.06, 30.41], [-7.01, 0.07, 28.9], [-4.14, 0.05, 28.94], [-8.61, 2.18, 27.67], [-5.65, 2.16, 27.41], [-8.56, 0.12, 27.58], [-4.1, 3.97, 25.92], [-7.45, 4.0, 25.89], [-11.47, 2.12, 36.28], [-2.71, 2.12, 36.07], [-11.47, 0.06, 36.12], [-1.3, 0.05, 34.85], [-9.96, 0.05, 34.85], [-2.7, 2.12, 33.26], [-11.46, 2.12, 33.33], [-2.7, 0.05, 33.33], [-10.0, 0.05, 31.87], [-1.24, 0.05, 31.88], [-11.43, 2.1, 30.51], [-2.69, 2.12, 30.39], [-11.48, 0.04, 30.46], [-1.18, 0.02, 28.93], [-9.94, 0.06, 29.13], [-2.67, 2.14, 27.53], [-11.48, 2.05, 27.66], [-2.71, 0.08, 27.48], [-10.19, 0.03, 26.38], [-1.22, 4.05, 26.11]], "relaxed_positions_A": [[-7.78, 3.96, 6.93], [-5.85, 2.58, 6.92], [-5.84, 2.21, 8.77], [-5.85, 0.44, 8.78], [-7.79, 2.58, 8.8], [-7.78, 4.12, 10.79], [-5.85, 2.56, 10.77], [-5.84, 2.23, 12.7], [-5.84, 0.44, 12.7], [-7.79, 2.54, 12.7], [-7.79, 0.02, 14.65], [-5.84, 2.54, 14.65], [-5.84, 2.23, 16.6], [-5.84, 0.44, 16.6], [-7.79, 2.54, 16.6], [-7.79, 0.02, 18.55], [-5.84, 2.54, 18.55], [-5.84, 2.23, 20.49], [-5.84, 0.43, 20.49], [-7.81, 2.55, 20.53], [-7.78, 0.02, 22.33], [-5.84, 2.52, 22.4], [-5.83, 2.16, 24.36], [-5.83, 0.32, 24.62], [-7.71, 2.62, 24.28], [-3.89, 3.96, 6.93], [-1.95, 2.58, 6.92], [-1.94, 2.21, 8.77], [-1.95, 0.44, 8.78], [-3.9, 2.58, 8.8], [-3.89, 4.12, 10.79], [-1.95, 2.56, 10.77], [-1.95, 2.23, 12.7], [-1.95, 0.44, 12.7], [-3.9, 2.54, 12.7], [-3.9, 0.02, 14.65], [-1.95, 2.54, 14.65], [-1.95, 2.23, 16.6], [-1.95, 0.44, 16.6], [-3.9, 2.54, 16.6], [-3.9, 0.02, 18.55], [-1.95, 2.54, 18.55], [-1.92, 2.25, 20.5], [-1.93, 0.46, 20.54], [-3.87, 2.55, 20.53], [-3.89, 0.02, 22.33], [-1.81, 2.57, 22.49], [-2.06, 2.31, 24.45], [-2.31, 0.42, 24.59], [-3.96, 2.61, 24.28], [-11.68, 3.96, 6.93], [-9.74, 2.58, 6.92], [-9.73, 2.21, 8.77], [-9.74, 0.44, 8.78], [-0.0, 2.58, 8.8], [-11.68, 4.12, 10.79], [-9.74, 2.56, 10.77], [-9.74, 2.23, 12.7], [-9.74, 0.44, 12.7], [0.0, 2.54, 12.7], [0.0, 0.02, 14.65], [-9.74, 2.54, 14.65], [-9.74, 2.23, 16.6], [-9.74, 0.44, 16.6], [0.0, 2.54, 16.6], [0.0, 0.02, 18.55], [-9.74, 2.54, 18.55], [-9.76, 2.25, 20.5], [-9.75, 0.46, 20.54], [-11.68, 2.58, 20.48], [-11.68, 0.02, 22.45], [-9.86, 2.57, 22.49], [-9.61, 2.32, 24.46], [-9.35, 0.43, 24.6], [-11.66, 3.11, 24.88], [-5.81, 1.99, 36.29], [-8.73, 1.99, 36.07], [-5.81, -0.07, 36.12], [-7.33, -0.08, 34.85], [-4.3, -0.08, 34.85], [-8.73, 2.0, 33.26], [-5.81, 2.0, 33.34], [-8.73, -0.07, 33.34], [-4.34, -0.07, 31.88], [-7.27, -0.07, 31.88], [-5.8, 2.0, 30.39], [-8.7, 2.01, 30.43], [-5.81, -0.06, 30.41], [-7.23, -0.08, 28.93], [-4.36, -0.08, 28.94], [-8.77, 2.05, 27.64], [-5.81, 2.04, 27.39], [-8.72, 0.02, 27.5], [-4.17, 3.83, 25.91], [-7.46, 3.82, 25.91], [-11.65, 1.99, 36.29], [-2.89, 1.99, 36.07], [-11.65, -0.07, 36.12], [-1.48, -0.08, 34.85], [-10.14, -0.08, 34.85], [-2.89, 2.0, 33.26], [-11.65, 2.0, 33.34], [-2.88, -0.07, 33.34], [-10.18, -0.07, 31.88], [-1.43, -0.07, 31.88], [-11.64, 2.0, 30.52], [-2.9, 2.01, 30.42], [-11.65, -0.07, 30.45], [-1.46, -0.08, 29.06], [-10.13, -0.08, 29.08], [-2.84, 2.05, 27.63], [-11.65, 1.96, 27.65], [-2.9, 0.02, 27.49], [-10.3, -0.1, 26.26], [-1.33, 4.03, 26.23]], "largest_force_eV_per_A": 0.042}, "notes_on_the_results": {"warnings": ["The Fermi level has reached r²SCAN's own conduction band, whose carriers hold it back, so the barriers are less sure. The edges are read just behind the relaxed atoms."]}, "run_times": ["structure search with the learned potential PET-MAD and D3 (115 atoms): 212 s on 16 vCPUs (Intel Xeon).", "r²SCAN+rVV10 potentials and edges of a bulk crystal in our DFT code (5 atoms): 4 s on 16 vCPUs (AMD EPYC).", "HSE06 band edges of a bulk crystal in our DFT code (5 atoms): 10 s on 16 vCPUs (AMD EPYC).", "r²SCAN+rVV10 relaxation of a slab in our DFT code, 7 runs (40 to 115 atoms): 48 to 476 s each on 16 vCPUs (AMD EPYC, Intel Xeon).", "r²SCAN+rVV10 single point of a slab in our DFT code, 7 runs (40 to 115 atoms): 49 to 387 s each on 16 vCPUs (AMD EPYC, Intel Xeon)."]}